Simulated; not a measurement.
{"property": "segregation of a dopant, solute or vacancy to a planar fault", "host": "ZrN", "host_structure": "rock-salt", "fault": "coherent twin boundary through the cations on (1 1 1)", "guest": "B on a site of N", "series": ["Guests on sites of N at the coherent twin boundary through the cations on (1 1 1) in rock-salt ZrN"], "definition": "A segregation energy is that of the cell with the guest at a site, less that with it at the reference, 9.3 Å from the fault's middle. A negative one means that the fault binds the guest. The crystal is mirrored across the boundary.", "method": "r²SCAN, with plane waves and PAW, in a fixed periodic cell of 252 sites, in which the faults lie 19 Å apart and the guest 9.7 Å from its images. The learned potential PET-MAD, which knows no charge, relaxed 12 starts, with the guest or its neighbours pushed off each site. r²SCAN relaxed every atom, from each ideal site, keeping each start's symmetry. The plane waves faded out smoothly about a cutoff of 510 eV, with Gaussian smearing of 0.2 eV, and energies are taken to zero width. It was relaxed on 3×3×1 k-points, and its energy is on 8×8×2. The DFT code's search for lower electronic states ran on each final structure, on the coarser mesh, and included magnetic ones. PBEsol and RPBE repeated the main sites as single points on r²SCAN's structures, at 480 and 480 eV. The structures were scaled by 0.993 for PBEsol and 1.007 for RPBE, which brings the pure host to that functional's own volume. There is no spin–orbit coupling, and no vibration or temperature. Neighbours are listed out to 2.80 Å, or to 1.22 times the nearest one's distance if that is more.", "known_errors": "These segregation energies haven't been checked against measurements. Wider or longer cells, or denser k-meshes, moved the energies of ten substitutional solutes in nonmagnetic elemental metals by 0.005 eV (5%) on average, and at most by 0.02. Larger cells weren't tried in compounds. A search with three times the starts and no symmetry changed one of 13 cases drawn at random, none of them an interstitial, by over 0.01 eV. That was Ni in TiN, by 0.06, which can leave its site in several directions. A metal's expansion is an estimate, corrected by the finer mesh's stress and a guessed stiffness, and can differ by 0.05 Å from its relaxed structure's.", "doubts": ["Some of these results are doubtful; see the notes after them."], "segregation_energy_on_the_site_nearest_the_fault's_middle_eV": {"r2SCAN": 0.05, "PBEsol": 0.001, "RPBE": 0.024}, "agreement": "A method is within 0.01 of zero, so the sign is unsure. They span 0.049, or 196% of their mean size.", "lowest_site_near_the_fault": {"height_ang": -3.99, "segregation_energy_eV": {"r2SCAN": -0.053, "PBEsol": -0.063, "RPBE": -0.053}}, "sites": [{"height_ang": -1.4, "segregation_energy_eV": {"r2SCAN": 0.05, "PBEsol": 0.001, "RPBE": 0.024}, "r2SCAN": {"without_the_guest": {"neighbours_ang": "3 Zr at 2.266, 3 Zr at 2.339", "bader_charge_e": -1.92}, "neighbours_ang": "3 Zr at 2.277, 3 Zr at 2.359, 1 N at 2.782", "move_off_the_site_ang": 0.05, "bader_charge_e": -2.09, "segregation_on_the_coarser_mesh_eV": 0.071}}, {"height_ang": -3.99, "segregation_energy_eV": {"r2SCAN": -0.053, "PBEsol": -0.063, "RPBE": -0.053}, "r2SCAN": {"without_the_guest": {"neighbours_ang": "3 Zr at 2.285, 3 Zr at 2.311", "bader_charge_e": -1.97}, "neighbours_ang": "3 Zr at 2.299, 3 Zr at 2.304", "move_off_the_site_ang": 0.02, "bader_charge_e": -2.14, "segregation_on_the_coarser_mesh_eV": -0.028}}, {"height_ang": -6.66, "segregation_energy_eV": {"r2SCAN": -0.084}, "r2SCAN": {"without_the_guest": {"neighbours_ang": "6 Zr at 2.288", "bader_charge_e": -1.98}, "neighbours_ang": "6 Zr at 2.295", "move_off_the_site_ang": 0.01, "bader_charge_e": -2.15, "segregation_on_the_coarser_mesh_eV": -0.08}}, {"height_ang": -9.3, "role": "the reference", "stands_at_eV": 0.0, "r2SCAN": {"without_the_guest": {"neighbours_ang": "6 Zr at 2.297", "bader_charge_e": -1.98}, "neighbours_ang": "6 Zr at 2.299", "move_off_the_site_ang": 0.0, "bader_charge_e": -2.15}}], "change_in_the_fault's_energy_for_each_percent_of_those_sites_mJ_per_m2": {"about": "It's an estimate for dilute guests spread at random, with no segregation. One part sums the energies on the 4 atomic planes of N nearest the fault, and is uncertain by about 5.9, from the reference alone. The other is from the fault's own stress, as each per cent changes the lattice by +0.065%, taken as alike along all axes.", "r2SCAN": 3.4, "its_parts": {"from_the_sites": -0.1, "from_the_lattice": 3.5}}, "relaxation_volume_at_the_reference_from_the_cell's_pressure_r2SCAN_ang3": 4.7, "clean_fault_r2SCAN": {"energy_mJ_per_m2": 43.8, "expansion_along_the_normal_ang": 0.08, "volume_for_each_site_ang3": 12.1}, "perfect_crystal_r2SCAN": {"space_group": "Fm-3m (225)", "unstrained_cell_to_which_the_indices_refer": {"a_ang": 4.586, "b_ang": 4.586, "c_ang": 4.586, "alpha": 90.0, "beta": 90.0, "gamma": 90.0}, "bulk_modulus_at_fixed_shape_and_sites_GPa": 262}, "structures_r2SCAN": {"about": "The atoms are those nearest the guest, in Å from it, with z along the fault's normal.", "cell_ang": [[9.729, 0.0, 0.0], [-4.864, 8.425, 0.0], [0.0, 0.0, 37.212]], "at_a_height_of_-1.4_ang": ["B 0.000 0.000 0.000", "Zr 1.613 -0.931 -1.311", "Zr 0.000 1.863 -1.311", "Zr -1.613 -0.931 -1.311", "Zr 1.673 0.966 1.353", "Zr 0.000 -1.932 1.353", "Zr -1.673 0.966 1.353", "N 0.000 0.000 2.782", "N 1.636 0.945 -2.668", "N 0.000 -1.890 -2.668", "N -1.636 0.945 -2.668", "N 1.636 2.836 -0.050", "N -1.638 -2.834 -0.050", "N 3.274 -0.002 -0.050", "N 1.638 -2.834 -0.050", "N -3.274 -0.002 -0.050", "N -1.636 2.836 -0.050", "Zr 3.239 1.870 -1.331", "Zr 0.000 -3.740 -1.331", "Zr -3.239 1.870 -1.331", "Zr 3.251 -1.877 1.351", "Zr 0.000 3.754 1.351", "Zr -3.251 -1.877 1.351", "Zr 0.000 0.000 -3.993"], "at_the_reference": ["B 0.000 0.000 0.000", "Zr 1.622 0.937 1.332", "Zr 0.000 -1.873 1.332", "Zr 1.622 -0.937 -1.332", "Zr -1.622 0.937 1.332", "Zr 0.000 1.873 -1.332", "Zr -1.622 -0.937 -1.332", "N 1.633 0.943 -2.672", "N 1.633 -0.943 2.672", "N 0.000 -1.886 -2.672", "N 0.000 1.886 2.672", "N -1.633 0.943 -2.672", "N -1.633 -0.943 2.672", "N 1.636 2.834 0.000", "N -1.636 -2.834 0.000", "N 3.273 0.000 0.000", "N 1.636 -2.834 0.000", "N -3.273 0.000 0.000", "N -1.636 2.834 0.000", "Zr 0.000 0.000 3.961", "Zr 0.000 0.000 -3.961", "Zr 3.239 1.870 -1.332", "Zr 0.000 -3.740 -1.332", "Zr -3.239 1.870 -1.332", "Zr 3.239 -1.870 1.332", "Zr 0.000 3.740 1.332", "Zr -3.239 -1.870 1.332"]}, "notes_on_the_results": {"doubts": ["The two farthest sites differ by 0.084 eV, or 158% of the largest energy near the fault, so the reference is that uncertain."]}, "run_times": ["r²SCAN relaxation of the perfect crystal, in the DFT code (2 atoms): 22 s on 8 vCPUs (AMD EPYC).", "a search of a boundary's structures on the learned potential PET-MAD (28 atoms): 44 s on 16 vCPUs (Intel Xeon).", "r²SCAN relaxation of a fault, with single points of it and of the perfect crystal, in the DFT code (28 atoms): 509 s on 16 vCPUs (AMD EPYC).", "a search of a guest's sites and forms on the learned potential PET-MAD (252 atoms): 77 s on 16 vCPUs (AMD EPYC).", "r²SCAN runs of the wide cell without a guest, in the DFT code, 2 runs (252 atoms): 227 to 936 s each on 16 vCPUs (AMD EPYC, Intel Xeon).", "r²SCAN relaxation and single point of a guest at one site, in the DFT code, 4 runs (252 atoms): 1,027 to 3,952 s each on 32 vCPUs (AMD EPYC, Intel Xeon).", "PBEsol search for the perfect crystal's volume, in the DFT code (2 atoms): 23 s on 8 vCPUs (Intel Xeon).", "PBEsol single points on r²SCAN's structures, in the DFT code (252 atoms): 2,626 s on 16 vCPUs (Intel Xeon).", "PBEsol single points on r²SCAN's structures, in the DFT code, 2 runs (252 atoms): 46 s each on one H100.", "RPBE search for the perfect crystal's volume, in the DFT code (2 atoms): 23 s on 8 vCPUs (Intel Xeon).", "RPBE single points on r²SCAN's structures, in the DFT code, 3 runs (252 atoms): 1,848 to 6,826 s each on 16 vCPUs (Intel Xeon)."]}